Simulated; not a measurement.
{"formula": "Lu6IrO12", "space_group": "R-3", "property": "pair of antisites", "of": {"defect": "Ir and Lu on each other's sites", "charge": 0}, "method": {"name": "r²SCAN supercell, relaxed in a fixed cell", "program": "dft", "known_error": "It wasn't checked against measurement; in our tests larger cells changed it by up to 0.52 eV, and may change it by more where the two atoms aren't neighbours or leave their sites."}, "notes": ["Two nearby atoms of unlike elements, from among Ir and Lu, were exchanged in an antiferromagnetic supercell of 114 atoms that repeats every 9.6 Å, and all atoms were relaxed in the fixed cell.", "Only the neutral defect was calculated, though in a crystal with a gap a charged one may cost less.", "The values leave out spin–orbit coupling.", "The remaining notes are on the crystal's structure and ground state.", "With spin–orbit coupling a gap in r²SCAN is usually too narrow, so it needn't be nearer the real one than the gap without.", "The magnetic orders were compared without spin–orbit coupling, which is strong on Ir, and can change which is lowest.", "r²SCAN can choose the wrong magnetic order, or give one to a crystal that really has none."], "caution": "The crystal's structure or ground state is in some doubt; see the notes after the results.", "values": {"energy_to_exchange_two_nearby_atoms_eV": 2.24}, "structure": {"cell": {"a": 9.59, "c": 9.107}, "sites": [["Lu", "18f", 0.0408, 0.2541, 0.6431], ["Ir", "3a", 0, 0, 0], ["O", "18f", 0.0311, 0.2217, 0.399], ["O", "18f", 0.0381, 0.1879, 0.8871]], "relaxed_in": "r²SCAN", "starting_structure": "a guess, made by putting other elements into another crystal's structure, and relaxing or resizing it with learned potentials"}, "ground_state": {"method": "r²SCAN", "program": "dft", "energy_above_hull_meV_per_atom": 0, "magnetic_order": "antiferromagnetic"}, "notes_on_the_results": {"notes": ["The cheapest pair is Ir–Lu (3.96 Å), whose exchange takes 2.24 eV.", "The mean distance to the atoms that were nearest to each site goes from 1.94 to 2.21 Å with Lu on Ir's site (6 O, which end at 2.14 to 2.43 Å) and from 2.24 to 1.96 Å with Ir on Lu's site (6 O). The distances that shorten by 0.4 Å or more, to under 3.6 Å, are 1 O–O from 3.14 to 2.67 Å, 1 O–O from 3.25 to 2.80 Å, 1 O–O from 3.58 to 2.94 Å, 1 O–O from 3.45 to 3.05 Å, 1 O–O from 3.73 to 3.19 Å and 1 O–O from 4.12 to 3.25 Å.", "The exchanged atoms' moments: Ir +1.1 μB, against +1.2 on its own site. Each is counted in a sphere whose size follows the atom's shortest bond, so part of a change can come from that. The crystal's gap in r²SCAN is 0.87 eV, and the swap leaves 1.0 empty states in it, about 0.6 eV above the valence band. Further empty levels lie down to about 0.2 eV under the conduction band.", "A learned potential (PET-OMat) gave DFT its first guesses. It also pushed the atoms around this pair to look for other minima, and the lowest that it reached in that way led DFT to a higher form. Also relaxed: another Ir–Lu (3.96 Å), 0.09 eV higher; a third Ir–Lu (3.96 Å), 0.15 eV higher; Ir–Lu (3.96 Å) from a pushed guess, 0.27 eV higher; Ir–Lu (3.53 Å), 0.41 eV higher; another Ir–Lu (3.53 Å), 0.55 eV higher; a third Ir–Lu (3.53 Å), 0.60 eV higher.", "The remaining notes are on the crystal's structure and ground state.", "The ground state's band edges weren't searched for again with spin–orbit coupling, so its gap with that may be too wide.", "Without a U, the gap in r²SCAN of a compound with moments on an open d shell can be several times too narrow."]}, "run_times": {"this_property": ["The learned potential PET-OMat, relaxations of a supercell with an antisite pair (114 atoms, 6 defect positions): 1.9 min on 16 vCPUs (AMD EPYC).", "r²SCAN relaxation in a fixed cell, 11 runs (114 atoms, 12 k-points, spin-polarised): from 5.3 min (5 steps) to 14 min (11 steps) on 16 vCPUs (AMD EPYC), summing to 77 min.", "r²SCAN single point, 17 runs (spin-polarised): from 28 s (38 atoms, 36 k-points) to 11 min (114 atoms, 36 k-points) on 16 vCPUs (AMD EPYC), summing to 76 min.", "Together these used 41 vCPU-hours.", "Its runs, timed or not, include those on the perfect crystal."]}}